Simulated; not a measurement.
{"formula": "CaZn2(AsO4)2", "space_group": "P-1", "property": "band gap", "method": {"name": "HSE06, without phonons or spin–orbit coupling, but for the values that name the coupling", "program": "dft"}, "notes": ["Coordinates of k are in the reciprocal axes of the conventional cell."], "values": {"band_gap_eV": 4.94, "gap_type": "indirect", "valence_top_at": "zone-boundary point k = (0.5, 0.5, −0.5)", "conduction_bottom_at": "Γ", "least_direct_gap_eV": 4.99, "least_direct_gap_at": "Γ", "band_gap_with_spin_orbit_eV": 4.94}, "structure": {"cell": {"a": 5.171, "b": 8.49, "c": 9.09, "alpha": 112.83, "beta": 101.92, "gamma": 95.42}, "sites": [["Ca", "2i", 0.2285, 0.2291, 0.0621], ["Zn", "2i", 0.1677, 0.4208, 0.7212], ["Zn", "2i", 0.3669, 0.1111, 0.4214], ["As", "2i", 0.1173, 0.7789, 0.6889], ["As", "2i", 0.313, 0.7061, 0.1679], ["O", "2i", 0.021, 0.4007, 0.2965], ["O", "2i", 0.0315, 0.9468, 0.8313], ["O", "2i", 0.0263, 0.3357, 0.8661], ["O", "2i", 0.0678, 0.2237, 0.4934], ["O", "2i", 0.3809, 0.7667, 0.025], ["O", "2i", 0.4353, 0.8747, 0.359], ["O", "2i", 0.4463, 0.5388, 0.1886], ["O", "2i", 0.4471, 0.7851, 0.697]], "relaxed_in": "r²SCAN", "starting_structure": "a guess, made by putting other elements into another crystal's structure, and relaxing or resizing it with learned potentials"}, "ground_state": {"method": "r²SCAN", "program": "dft", "energy_above_hull_meV_per_atom": 0, "band_gap_eV": 3.66, "magnetic_order": "none"}, "notes_on_the_results": {"notes": ["Spin–orbit coupling doesn't change the gap in r²SCAN on this structure, and so is taken not to change HSE06's."], "on_the_method": {"known_error": "In our tests on crystals other than halides to which it gave 4 to 6 eV, HSE06 missed 14 measured band gaps by 0.4 eV on average, nearly always too narrow, and 28 edges of absorption by as much, either way."}}, "run_times": {"this_property": ["HSE06 single point with band energies (26 atoms, 16 k-points, bands at 5 k-points): 40 s on 16 vCPUs (AMD EPYC).", "r²SCAN+SOC single point with band energies (26 atoms, 45 k-points, with a search for the band edges over many further k-points): 41 s on 16 vCPUs (AMD EPYC).", "Together these used 22 vCPU-minutes.", "Of these, the runs added for a study of the band edges with spin–orbit coupling (methods run: r²SCAN+SOC) used 11 vCPU-minutes.", "A calculation may also rest on runs that weren't added for it."]}}